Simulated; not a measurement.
{"subject": "Diffusion of Cu along the Σ3 (111)[1-10] symmetric tilt boundary of Al (fcc)", "series": ["Solutes and the host's own atoms diffusing along the Σ3 (111)[1-10] symmetric tilt boundary of Al (fcc), in which the moving element changes", "Diffusion of Cu along grain boundaries of Al (fcc), in which the boundary changes", "Diffusion of Cu along the Σ3 (111)[1-10] symmetric tilt boundary of metals, in which the host changes"], "method": "Plane-wave PAW r²SCAN, at a cutoff of 450 eV, with no spin–orbit coupling, zero-point energy, tunnelling or entropy. The periodic cell has 144 sites and one defect, 9.8 Å from its images. Its size is fixed, as are the atoms at its second boundary, 13.9 Å away. The perfect crystal's cell has 108 sites, and meshes that are about as dense. A learned potential proposed the defect's forms and the hops between them, some of several atoms at once, within about 4.5 Å of the boundary. An optimiser of ours then relaxed on r²SCAN's forces the forms that might be lowest, and the forms and saddles of the lowest routes, aiming at 0.03 eV/Å, on 6 k-points and with a Gaussian smearing of 0.25 eV. Those runs had no spin. Hops in which atoms pass from site to site in a ring round the cell were left out. Each relaxed hop was traced from end to end, in steps that move no atom by more than about 1 Å, so a short one may have no points but its ends and its top. No frequencies were calculated. Each energy is a single point on 24 k-points, with a search for lower electronic states, extrapolated from a smearing of 0.15 eV. There the program solves a few k-points and interpolates to the rest, and the search's trials take a coarser mesh. The other methods are such single points on r²SCAN's deciding structures, on 24 k-points, scaled to their own volume of Al: PBEsol (360 eV, lengths × 1.0048) and RPBE (360 eV, lengths × 1.0177). Lengths, charges and moments are r²SCAN's. A route is a chain of hops that carries Cu on without end, at least partly along the named direction, and its migration barrier is its highest point over that defect's lowest form. A guest and its vacancy or extra atom travel together, within about half the cell's width, so routes on which they part are left out. Each activation energy counts from the lowest state in its own cell, so where the boundary binds the mover it can have a higher one than the crystal and still carry more. An activation energy adds the cost of forming that defect from the lowest state of Cu in the same cell, with the host's atoms taken from or given to the perfect crystal.", "known_errors": "In random cases without a gap, a second search, twice as hard and on another potential, changed the easiest direction's value by 0.03 eV on average (2% of the mean value), and by over 0.1 eV in 4 of 32, and the other direction's by 0.02 eV on average (1% of the mean value), and by over 0.1 eV in 3 of 32. In tests, mostly of metals' grain boundaries, a new search in a cell of about twice the area changed the easiest direction's value by 0.15 eV on average (8% of the mean value), and by over 0.1 eV in 7 of 12, and the other direction's by 0.13 eV on average (6% of the mean value), and by over 0.1 eV in 3 of 11. One ordered boundary or interface at 0 K isn't a real one, which is more disordered and has many routes.", "lab_check": "This sort missed its lab check, of activation energies in metals. Differences between guests in one metal were off by 0.41 eV, or 148% of their measured size. Differences between metals' self-diffusion were off by 0.50 eV, or 54% of their measured size. Most guests' measurements are of the triple product, which includes segregation, and were compared with the route's top over the guest in the perfect crystal. The median of three of our higher-energy boundaries stood for a polycrystal. Each was taken in its easiest direction, though a real polycrystal needs the harder ones too.", "clean_boundary": {"method": "r²SCAN", "crystal": "fcc", "sigma": 3, "disorientation_deg": 60.0, "energy_J_m2": 0.067, "excess_volume_A": 0.03, "work_of_separation_J_m2": 1.82, "roomiest_hole_radius_A": 2.0, "roomiest_hole_radius_in_the_bulk_A": 2.0, "repeat_in_coincidence_cells": 1, "found_by": "A search of 4,520 trials on interatomic potentials, ranked by the learned PET-MAD, varied the grains' slide, the boundary's number of atoms and its repeat, at the crystal's composition. r²SCAN relaxed the lowest candidates, and this is the lowest of those that ended soundly, or the simplest that ties with it."}, "in_the_perfect_crystal": [{"defect": "Cu on a site", "searched": {"PET-MAD": {"starts": 5, "forms": 1}, "r²SCAN": {"forms": 1}}, "forms": [{"form": "A", "Cu": {"neighbours_A": {"Al": [2.77, 2.77, 2.78, 2.78, 2.78, 2.78, 2.79, 2.79, 2.79, 2.79, 2.79, 2.79]}, "next_atom_beyond_those_A": 3.99, "Voronoi_volume_A3": 15.3, "from_the_nearest_Al_site_A": 0.01}, "over_the_lowest_form_eV": {"r²SCAN": 0.0}}], "lowest_form_over_the_lowest_state_of_Cu_here_eV": {"r²SCAN": 0.0, "PBEsol": 0.0, "RPBE": 0.0}}, {"defect": "Cu in place of Al, with one Al vacancy", "searched": {"PET-MAD": {"starts": 20, "forms": 4, "paths": 6}, "r²SCAN": {"forms": 4, "paths": 2}}, "forms": [{"form": "A", "Cu": {"neighbours_A": {"Al": [2.73, 2.75, 2.75, 2.75, 2.75, 2.75, 2.75, 2.76, 2.76, 2.78, 2.79]}, "next_atom_beyond_those_A": 3.96, "Voronoi_volume_A3": 15.8, "from_the_nearest_Al_site_A": 0.06}, "emptiest_Al_site_before_it_was_emptied": {"neighbours_A": {"Al": [2.82, 2.82, 2.82, 2.82, 2.82, 2.82, 2.82, 2.82, 2.82, 2.82, 2.82, 2.82]}, "next_atom_beyond_those_A": 3.99, "Voronoi_volume_A3": 15.9}, "nearest_atom_to_that_site_now_A": 2.71, "Cu_to_that_A": 2.89, "over_the_lowest_form_eV": {"r²SCAN": 0.0}}, {"form": "B", "Cu": {"neighbours_A": {"Al": [2.76, 2.77, 2.77, 2.77, 2.78, 2.78, 2.79, 2.79, 2.8, 2.8, 2.8, 2.82]}, "next_atom_beyond_those_A": 3.98, "Voronoi_volume_A3": 15.3, "from_the_nearest_Al_site_A": 0.04}, "emptiest_Al_site_before_it_was_emptied": {"neighbours_A": {"Al": [2.82, 2.82, 2.82, 2.82, 2.82, 2.82, 2.82, 2.82, 2.82, 2.82, 2.82, 2.82]}, "next_atom_beyond_those_A": 3.99, "Voronoi_volume_A3": 15.9}, "nearest_atom_to_that_site_now_A": 2.78, "Cu_to_that_A": 5.61, "over_the_lowest_form_eV": {"r²SCAN": 0.02}}], "lowest_form_over_the_lowest_state_of_Cu_here_eV": {"r²SCAN": 0.73, "PBEsol": 0.75, "RPBE": 0.64}, "main_hops": [{"hop": 1, "between_forms": ["A", "A"], "atoms_that_move_A": [["Cu", 2.95]], "Cu_at_the_top": {"neighbours_A": {"Al": [2.47, 2.47, 2.47, 2.47, 3.02, 3.02, 3.04, 3.04]}, "next_atom_beyond_those_A": 3.71, "Voronoi_volume_A3": 18.8}, "top_over_its_two_ends_eV": {"r²SCAN": [0.65, 0.65]}, "top_over_the_lowest_form_eV": {"r²SCAN": 0.65}}], "lowest_route_in_any_direction": {"hops_in_a_repeat": 4, "repeat_A": 2.83, "highest_hop": 1, "migration_barrier_eV": {"r²SCAN": 0.65, "PBEsol": 0.59, "RPBE": 0.51}}}, {"defect": "Cu as an interstitial, or on a site beside an interstitial Al atom", "not_calculated": "The learned potential put this defect's forms, and any routes that it found, over 1 eV above another's."}], "at_the_boundary": [{"defect": "Cu on a site", "searched": {"PET-MAD": {"starts": 10, "forms": 2}, "r²SCAN": {"forms": 2}}, "forms": [{"form": "A", "Cu": {"height_A": 0.02, "neighbours_A": {"Al": [2.78, 2.78, 2.78, 2.78, 2.78, 2.78, 2.79, 2.79, 2.8, 2.8, 2.8, 2.8]}, "next_atom_beyond_those_A": 4.0, "Voronoi_volume_A3": 15.3, "from_the_nearest_Al_site_A": 0.02}, "over_the_lowest_form_eV": {"r²SCAN": 0.0}}, {"form": "B", "Cu": {"height_A": 2.38, "neighbours_A": {"Al": [2.73, 2.74, 2.74, 2.78, 2.78, 2.78, 2.78, 2.79, 2.79, 2.84, 2.85, 2.85]}, "next_atom_beyond_those_A": 3.96, "Voronoi_volume_A3": 15.3, "from_the_nearest_Al_site_A": 0.05}, "over_the_lowest_form_eV": {"r²SCAN": 0.04}}], "lowest_form_over_the_lowest_state_of_Cu_here_eV": {"r²SCAN": 0.0, "PBEsol": 0.0, "RPBE": 0.0}}, {"defect": "Cu in place of Al, with one Al vacancy", "searched": {"PET-MAD": {"starts": 46, "forms": 14, "paths": 28}, "r²SCAN": {"forms": 13, "paths": 3, "further_tops_looked_at": 2}}, "forms": [{"form": "A", "Cu": {"height_A": 0.05, "neighbours_A": {"Al": [2.74, 2.74, 2.75, 2.75, 2.75, 2.75, 2.75, 2.78, 2.78, 2.78, 2.79]}, "next_atom_beyond_those_A": 3.95, "Voronoi_volume_A3": 15.8, "from_the_nearest_Al_site_A": 0.07}, "emptiest_Al_site_before_it_was_emptied": {"height_A": 2.33, "neighbours_A": {"Al": [2.82, 2.82, 2.82, 2.82, 2.82, 2.82, 2.82, 2.82, 2.82, 2.84, 2.84, 2.84]}, "next_atom_beyond_those_A": 3.99, "Voronoi_volume_A3": 16.0}, "nearest_atom_to_that_site_now_A": 2.71, "Cu_to_that_A": 2.91, "over_the_lowest_form_eV": {"r²SCAN": 0.0}}, {"form": "B", "Cu": {"height_A": 0.02, "neighbours_A": {"Al": [2.75, 2.76, 2.76, 2.76, 2.78, 2.78, 2.79, 2.79, 2.8, 2.82, 2.82, 2.82]}, "next_atom_beyond_those_A": 3.99, "Voronoi_volume_A3": 15.3, "from_the_nearest_Al_site_A": 0.05}, "emptiest_Al_site_before_it_was_emptied": {"height_A": 2.33, "neighbours_A": {"Al": [2.82, 2.82, 2.82, 2.82, 2.82, 2.82, 2.82, 2.82, 2.82, 2.84, 2.84, 2.84]}, "next_atom_beyond_those_A": 3.99, "Voronoi_volume_A3": 16.0}, "nearest_atom_to_that_site_now_A": 2.75, "Cu_to_that_A": 3.96, "over_the_lowest_form_eV": {"r²SCAN": 0.04}}, {"form": "C", "Cu": {"height_A": 0.0, "neighbours_A": {"Al": [2.75, 2.76, 2.76, 2.77, 2.79, 2.79, 2.79, 2.8, 2.8, 2.81, 2.82, 2.84]}, "next_atom_beyond_those_A": 3.99, "Voronoi_volume_A3": 15.3, "from_the_nearest_Al_site_A": 0.04}, "emptiest_Al_site_before_it_was_emptied": {"height_A": 2.33, "neighbours_A": {"Al": [2.82, 2.82, 2.82, 2.82, 2.82, 2.82, 2.82, 2.82, 2.82, 2.84, 2.84, 2.84]}, "next_atom_beyond_those_A": 3.99, "Voronoi_volume_A3": 16.0}, "nearest_atom_to_that_site_now_A": 2.76, "Cu_to_that_A": 4.93, "over_the_lowest_form_eV": {"r²SCAN": 0.04}}, {"form": "D", "Cu": {"height_A": 2.36, "neighbours_A": {"Al": [2.71, 2.72, 2.73, 2.75, 2.75, 2.75, 2.76, 2.77, 2.78, 2.8, 2.83]}, "next_atom_beyond_those_A": 3.92, "Voronoi_volume_A3": 15.8, "from_the_nearest_Al_site_A": 0.09}, "emptiest_Al_site_before_it_was_emptied": {"height_A": 2.33, "neighbours_A": {"Al": [2.82, 2.82, 2.82, 2.82, 2.82, 2.82, 2.82, 2.82, 2.82, 2.84, 2.84, 2.84]}, "next_atom_beyond_those_A": 3.99, "Voronoi_volume_A3": 16.0}, "nearest_atom_to_that_site_now_A": 2.71, "Cu_to_that_A": 2.91, "over_the_lowest_form_eV": {"r²SCAN": 0.06}}], "lowest_form_over_the_lowest_state_of_Cu_here_eV": {"r²SCAN": 0.67, "PBEsol": 0.68, "RPBE": 0.56}, "main_hops": [{"hop": 1, "between_forms": ["D", "D"], "atoms_that_move_A": [["Al", 2.61]], "Al_at_the_top": {"height_A": 2.22, "neighbours_A": {"Cu": [2.48], "Al": [2.58, 2.6, 2.7, 2.88, 2.88]}, "next_atom_beyond_those_A": 3.22, "Voronoi_volume_A3": 19.7}, "top_over_its_two_ends_eV": {"r²SCAN": [0.5, 0.5]}, "top_over_the_lowest_form_eV": {"r²SCAN": 0.56}}, {"hop": 2, "between_forms": ["D", "D"], "atoms_that_move_A": [["Al", 2.63]], "Al_at_the_top": {"height_A": 2.37, "neighbours_A": {"Cu": [2.48], "Al": [2.59, 2.59, 2.69, 2.91, 2.92]}, "next_atom_beyond_those_A": 3.18, "Voronoi_volume_A3": 19.7}, "top_over_its_two_ends_eV": {"r²SCAN": [0.52, 0.52]}, "top_over_the_lowest_form_eV": {"r²SCAN": 0.57}}, {"hop": 3, "between_forms": ["D", "D"], "atoms_that_move_A": [["Cu", 2.99]], "Cu_at_the_top": {"height_A": 2.14, "neighbours_A": {"Al": [2.43, 2.44, 2.53, 2.53, 2.8, 2.8]}, "next_atom_beyond_those_A": 3.24, "Voronoi_volume_A3": 18.7}, "top_over_its_two_ends_eV": {"r²SCAN": [0.53, 0.53]}, "top_over_the_lowest_form_eV": {"r²SCAN": 0.59}}], "lowest_route_along_[1-10]": {"hops_in_a_repeat": 4, "repeat_A": {"[1-10]": 1.41, "[11-2]": 2.45}, "highest_hop": 3, "migration_barrier_eV": {"r²SCAN": 0.59, "PBEsol": 0.52, "RPBE": 0.44}}, "lowest_route_along_[11-2]": {"hops_in_a_repeat": 4, "repeat_A": {"[1-10]": 1.41, "[11-2]": 2.45}, "highest_hop": 3, "migration_barrier_eV": {"r²SCAN": 0.59, "PBEsol": 0.52, "RPBE": 0.44}}}, {"defect": "Cu as an interstitial, or on a site beside an interstitial Al atom", "searched": {"PET-MAD": {"starts": 60, "forms": 5, "paths": 26}, "r²SCAN": {"forms": 2, "paths": 1}}, "forms": [{"form": "A", "Cu": {"height_A": 1.38, "neighbours_A": {"Al": [2.25, 2.26, 2.29, 2.35, 2.39, 2.39]}, "next_atom_beyond_those_A": 2.88, "Voronoi_volume_A3": 12.2, "from_the_nearest_Al_site_A": 1.77}, "over_the_lowest_form_eV": {"r²SCAN": 0.0}}, {"form": "B", "Cu": {"height_A": 3.38, "neighbours_A": {"Al": [2.26, 2.26, 2.3, 2.34, 2.39, 2.39]}, "next_atom_beyond_those_A": 2.92, "Voronoi_volume_A3": 12.2, "from_the_nearest_Al_site_A": 1.72}, "over_the_lowest_form_eV": {"r²SCAN": 0.05}}], "lowest_form_over_the_lowest_state_of_Cu_here_eV": {"r²SCAN": 1.64, "PBEsol": 1.28, "RPBE": 1.32}, "main_hops": [{"hop": 1, "between_forms": ["A", "A"], "atoms_that_move_A": [["Cu", 3.13]], "Cu_at_the_top": {"height_A": 0.83, "neighbours_A": {"Al": [2.21, 2.25, 2.41, 2.41, 2.56, 2.56]}, "next_atom_beyond_those_A": 2.93, "Voronoi_volume_A3": 12.9}, "top_over_its_two_ends_eV": {"r²SCAN": [0.55, 0.55]}, "top_over_the_lowest_form_eV": {"r²SCAN": 0.55}}], "lowest_route_along_[1-10]": {"hops_in_a_repeat": 1, "repeat_A": {"[1-10]": 2.82, "[11-2]": 0.0}, "highest_hop": 1, "migration_barrier_eV": {"r²SCAN": 0.55, "PBEsol": 0.47, "RPBE": 0.41}}, "lowest_route_along_[11-2]": {"hops_in_a_repeat": 1, "repeat_A": {"[1-10]": 1.41, "[11-2]": 2.45}, "highest_hop": 1, "migration_barrier_eV": {"r²SCAN": 0.55, "PBEsol": 0.47, "RPBE": 0.41}}}], "result": {"in the perfect crystal": {"carried_in_r²SCAN_by": "Cu in place of Al, with one Al vacancy", "activation_energy_eV": {"r²SCAN": 1.39, "PBEsol": 1.34, "RPBE": 1.14}}, "along [1-10]": {"carried_in_r²SCAN_by": "Cu in place of Al, with one Al vacancy", "activation_energy_eV": {"r²SCAN": 1.26, "PBEsol": 1.2, "RPBE": 1.0}}, "along [11-2]": {"carried_in_r²SCAN_by": "Cu in place of Al, with one Al vacancy", "activation_energy_eV": {"r²SCAN": 1.26, "PBEsol": 1.2, "RPBE": 1.0}}, "segregation_energy_eV_negative_if_bound": {"r²SCAN": 0.02, "PBEsol": 0.01, "RPBE": 0.01}, "easiest_top_over_the_lowest_state_in_the_perfect_crystal_eV": {"r²SCAN": 1.28, "PBEsol": 1.21, "RPBE": 1.01}, "easiest_direction_less_the_perfect_crystal_eV": {"r²SCAN": -0.12, "PBEsol": -0.14, "RPBE": -0.14}, "agreement": "The methods agree on the sign. In r²SCAN, PBEsol and RPBE the activation energy is lower along the boundary. They span 0.02 eV, or 14% of the largest.", "with_the_segregation_energy_counted": {"about": "That difference plus the segregation energy is the change in the activation energy of the flux of Cu, while it's dilute and in equilibrium with the perfect crystal. A strongly bound one soon fills its sites, and then gains less.", "easiest_direction_less_the_perfect_crystal_eV": {"r²SCAN": -0.11, "PBEsol": -0.13, "RPBE": -0.13}, "agreement": "The methods agree on the sign. In r²SCAN, PBEsol and RPBE that flux has a lower activation energy along the boundary. They span 0.02 eV, or 15% of the largest."}, "log10_rates": {"about": "The common logarithm of (kT/h) exp(−E/kT), per second, with that activation energy as E. The prefactor is assumed, and entropies and correlation are left out, so it may be off by a few powers of ten.", "at_100_C": {"easiest direction": {"r²SCAN": -4.1, "PBEsol": -3.3, "RPBE": -0.6, "spread": 3.5}, "perfect crystal": {"r²SCAN": -5.9, "PBEsol": -5.2, "RPBE": -2.5, "spread": 3.4}}, "at_400_C": {"easiest direction": {"r²SCAN": 3.7, "PBEsol": 4.2, "RPBE": 5.7, "spread": 2.0}, "perfect crystal": {"r²SCAN": 2.7, "PBEsol": 3.1, "RPBE": 4.6, "spread": 1.9}}}}, "structures": {"of": "Cu in place of Al, with one Al vacancy, at the boundary, relaxed in r²SCAN", "cell_A": [[8.4739, 4.8924, 0.0], [-8.4739, 4.8924, 0.0], [0.0, 0.0, 27.7267]], "boundary_at_z_A": 13.86, "symbols": "Al Al Al Al Al Al Al Al Al Al Al Al Al Al Al Al Al Al Al Al Al Al Al Al Al Al Al Al Al Al Al Al Al Al Al Al Al Al Al Al Al Al Al Al Al Al Al Al Al Al Al Al Al Al Al Al Al Al Al Al Al Al Al Al Al Al Al Al Al Al Al Al Al Al Al Al Al Al Al Al Al Al Al Al Al Al Al Al Al Al Al Al Al Al Al Al Al Al Al Al Al Al Al Al Al Al Al Al Al Al Al Al Al Al Al Al Al Al Al Al Al Al Al Al Al Al Al Al Al Al Al Al Al Al Al Al Al Al Al Al Al Al Cu", "lowest_form_A": [[-4.94, 6.12, 0.0], [-3.53, 3.67, 0.0], [-2.12, 6.12, 0.0], [-0.71, 8.56, 0.0], [-0.71, 3.67, 0.0], [0.71, 6.12, 0.0], [2.12, 8.56, 0.0], [0.71, 1.22, 0.0], [2.12, 3.67, 0.0], [3.53, 6.12, 0.0], [4.94, 3.67, 0.0], [6.36, 6.12, 0.0], [-3.52, 5.3, 2.33], [-3.52, 6.94, 4.63], [-4.93, 6.12, 6.95], [-3.52, 5.33, 9.3], [-3.57, 6.91, 16.12], [-3.54, 5.3, 18.46], [-4.96, 6.11, 20.78], [-3.54, 6.93, 23.09], [-3.54, 5.3, 25.4], [-2.11, 2.86, 2.33], [-2.11, 4.49, 4.63], [-3.52, 3.69, 6.96], [-2.1, 2.86, 9.26], [-2.1, 4.5, 11.55], [-3.54, 3.71, 13.87], [-2.12, 4.48, 16.16], [-2.13, 2.85, 18.47], [-3.54, 3.66, 20.78], [-2.13, 4.48, 23.09], [-2.12, 2.85, 25.4], [-0.7, 5.3, 2.33], [-0.7, 6.94, 4.64], [-2.1, 6.12, 6.95], [-0.69, 5.31, 9.26], [-0.74, 6.93, 11.55], [-2.21, 6.12, 13.79], [-0.74, 6.91, 16.15], [-0.72, 5.3, 18.47], [-2.13, 6.11, 20.78], [-0.72, 6.93, 23.09], [-0.71, 5.3, 25.4], [0.71, 7.75, 2.33], [0.72, 9.38, 4.64], [-0.7, 8.57, 6.96], [0.72, 7.76, 9.26], [0.72, 9.38, 11.55], [-0.72, 8.55, 13.86], [0.68, 9.36, 16.17], [0.69, 7.74, 18.47], [-0.72, 8.55, 20.78], [0.7, 9.37, 23.09], [0.7, 7.74, 25.4], [0.71, 2.86, 2.33], [0.72, 4.49, 4.64], [-0.68, 3.68, 6.95], [0.73, 2.86, 9.27], [0.74, 4.49, 11.56], [-0.7, 3.67, 13.86], [0.71, 4.47, 16.17], [0.7, 2.85, 18.47], [-0.72, 3.66, 20.78], [0.7, 4.48, 23.09], [0.7, 2.85, 25.4], [2.12, 5.3, 2.33], [2.13, 6.94, 4.64], [0.72, 6.12, 6.94], [2.13, 5.32, 9.26], [2.14, 6.96, 11.56], [0.7, 6.11, 13.86], [2.1, 6.93, 16.17], [2.11, 5.29, 18.47], [0.7, 6.11, 20.78], [2.11, 6.93, 23.1], [2.11, 5.3, 25.4], [3.54, 7.75, 2.33], [3.55, 9.38, 4.64], [2.13, 8.58, 6.95], [3.55, 7.77, 9.27], [3.59, 9.47, 11.62], [2.13, 8.59, 13.86], [3.52, 9.39, 16.15], [3.52, 7.74, 18.47], [2.11, 8.56, 20.78], [3.52, 9.37, 23.09], [3.52, 7.74, 25.4], [2.12, 0.41, 2.33], [2.13, 2.05, 4.64], [0.73, 1.23, 6.95], [2.15, 0.42, 9.28], [2.24, 2.04, 11.62], [0.74, 1.21, 13.87], [2.12, 2.02, 16.15], [2.11, 0.4, 18.46], [0.7, 1.21, 20.78], [2.11, 2.03, 23.09], [2.11, 0.4, 25.4], [3.54, 2.86, 2.33], [3.54, 4.49, 4.63], [2.14, 3.67, 6.96], [3.57, 2.85, 9.3], [3.56, 4.49, 11.54], [2.14, 3.64, 13.86], [3.53, 4.48, 16.16], [3.52, 2.84, 18.46], [2.11, 3.66, 20.78], [3.52, 4.48, 23.09], [3.53, 2.85, 25.4], [4.95, 5.3, 2.33], [4.96, 6.94, 4.64], [3.55, 6.13, 6.95], [4.96, 5.31, 9.26], [4.96, 6.96, 11.56], [3.53, 6.12, 13.86], [4.93, 6.94, 16.17], [4.93, 5.29, 18.47], [3.52, 6.11, 20.78], [4.93, 6.93, 23.09], [4.94, 5.3, 25.4], [6.36, 2.86, 2.33], [6.37, 4.49, 4.64], [4.96, 3.68, 6.95], [6.35, 2.85, 9.28], [6.34, 4.46, 11.55], [4.9, 3.59, 13.79], [6.33, 4.46, 16.15], [6.34, 2.84, 18.46], [4.93, 3.66, 20.78], [6.35, 4.48, 23.09], [6.35, 2.85, 25.4], [7.77, 5.3, 2.33], [7.78, 6.94, 4.64], [6.37, 6.13, 6.94], [7.79, 5.31, 9.26], [7.81, 6.93, 11.56], [6.35, 6.11, 13.86], [7.76, 6.92, 16.17], [7.75, 5.29, 18.47], [6.34, 6.11, 20.78], [7.76, 6.93, 23.1], [7.76, 5.3, 25.4], [-4.99, 6.09, 13.91]], "top_of_the_easiest_route_A": [[-4.94, 6.12, 0.0], [-3.53, 3.67, 0.0], [-2.12, 6.12, 0.0], [-0.71, 8.56, 0.0], [-0.71, 3.67, 0.0], [0.71, 6.12, 0.0], [2.12, 8.56, 0.0], [0.71, 1.22, 0.0], [2.12, 3.67, 0.0], [3.53, 6.12, 0.0], [4.94, 3.67, 0.0], [6.36, 6.12, 0.0], [-3.54, 5.3, 2.32], [-3.54, 6.92, 4.63], [-4.96, 6.1, 6.94], [-3.58, 5.27, 9.3], [-4.83, 6.16, 13.73], [-3.48, 6.97, 16.17], [-3.48, 5.33, 18.47], [-4.91, 6.14, 20.79], [-3.51, 6.94, 23.1], [-3.52, 5.31, 25.4], [-2.13, 2.85, 2.33], [-2.13, 4.48, 4.63], [-3.56, 3.66, 6.94], [-2.15, 2.84, 9.27], [-3.44, 3.74, 13.73], [-2.06, 4.51, 16.17], [-2.07, 2.88, 18.48], [-3.5, 3.69, 20.79], [-2.1, 4.5, 23.1], [-2.11, 2.86, 25.4], [-0.72, 5.3, 2.33], [-0.72, 6.92, 4.64], [-2.14, 6.1, 6.98], [-0.79, 5.26, 9.34], [-0.75, 6.9, 11.59], [-2.02, 6.17, 13.93], [-0.63, 6.97, 16.2], [-0.66, 5.33, 18.48], [-2.09, 6.14, 20.78], [-0.68, 6.94, 23.1], [-0.69, 5.31, 25.4], [0.69, 7.74, 2.33], [0.69, 9.37, 4.63], [-0.75, 8.54, 6.97], [0.65, 7.71, 9.26], [0.66, 9.38, 11.54], [-0.66, 8.6, 13.88], [0.77, 9.41, 16.18], [0.76, 7.78, 18.48], [-0.67, 8.58, 20.79], [0.73, 9.39, 23.1], [0.72, 7.75, 25.4], [0.7, 2.85, 2.33], [0.69, 4.48, 4.63], [-0.73, 3.66, 6.94], [0.66, 2.85, 9.25], [0.68, 4.47, 11.56], [-0.66, 3.69, 13.84], [0.77, 4.51, 16.18], [0.76, 2.88, 18.47], [-0.67, 3.69, 20.79], [0.73, 4.5, 23.1], [0.72, 2.86, 25.4], [2.11, 5.29, 2.33], [2.1, 6.92, 4.63], [0.67, 6.09, 6.97], [2.09, 5.28, 9.25], [2.1, 6.89, 11.54], [0.77, 6.13, 13.88], [2.18, 6.97, 16.18], [2.16, 5.33, 18.48], [0.74, 6.14, 20.79], [2.14, 6.94, 23.1], [2.13, 5.31, 25.4], [3.52, 7.74, 2.33], [3.52, 9.37, 4.63], [2.09, 8.54, 6.93], [3.49, 7.72, 9.22], [3.44, 9.32, 11.49], [2.16, 8.59, 13.85], [3.61, 9.42, 16.1], [3.58, 7.78, 18.47], [2.16, 8.58, 20.79], [3.56, 9.39, 23.1], [3.54, 7.75, 25.4], [2.11, 0.4, 2.33], [2.1, 2.03, 4.63], [0.68, 1.21, 6.93], [2.07, 0.39, 9.22], [2.13, 2.03, 11.51], [0.76, 1.25, 13.85], [2.19, 2.06, 16.15], [2.18, 0.44, 18.47], [0.74, 1.24, 20.78], [2.14, 2.05, 23.1], [2.13, 0.41, 25.4], [3.52, 2.85, 2.33], [3.52, 4.47, 4.63], [2.1, 3.65, 6.95], [3.5, 2.83, 9.27], [3.54, 4.44, 11.54], [2.18, 3.68, 13.85], [3.59, 4.52, 16.17], [3.58, 2.88, 18.48], [2.15, 3.69, 20.79], [3.55, 4.5, 23.1], [3.54, 2.86, 25.4], [4.93, 5.29, 2.33], [4.93, 6.92, 4.63], [3.51, 6.1, 6.93], [4.92, 5.26, 9.25], [4.94, 6.94, 11.52], [3.58, 6.15, 13.85], [5.0, 6.98, 16.15], [4.99, 5.33, 18.47], [3.57, 6.14, 20.78], [4.97, 6.94, 23.1], [4.96, 5.31, 25.4], [6.35, 2.85, 2.33], [6.34, 4.47, 4.63], [4.92, 3.65, 6.94], [6.28, 2.8, 9.34], [6.33, 4.47, 11.56], [4.99, 3.7, 13.84], [6.41, 4.53, 16.18], [6.4, 2.88, 18.48], [4.98, 3.69, 20.79], [6.38, 4.5, 23.1], [6.37, 2.86, 25.4], [7.76, 5.29, 2.33], [7.75, 6.93, 4.63], [6.33, 6.11, 6.95], [7.74, 5.28, 9.25], [7.74, 6.96, 11.54], [6.39, 6.17, 13.85], [7.83, 6.96, 16.17], [7.81, 5.33, 18.48], [6.39, 6.14, 20.79], [7.79, 6.94, 23.1], [7.78, 5.31, 25.4], [-2.95, 5.64, 11.73]]}, "run_times": ["search for forms and paths on the learned potential PET-MAD, 13 runs (107 to 145 atoms): 2 to 792 s each on 8 vCPUs (AMD EPYC, Intel Xeon).", "search for forms and paths on the learned potential PET-MAD, 2 runs (143 to 145 atoms): 294 to 1,179 s each on 16 vCPUs (AMD EPYC).", "r²SCAN relaxations of forms, paths and saddles in the DFT code, 24 runs (107 to 145 atoms): 61 to 1,757 s each on 8 vCPUs (AMD EPYC, Intel Xeon).", "r²SCAN single point, with a search for lower electronic states, in the DFT code, 13 runs (143 to 145 atoms): 15 to 35 s each on one H100.", "PBEsol stresses of the perfect crystal, for its lattice, in the DFT code (1 atoms): 4 s on 16 vCPUs (AMD EPYC).", "PBEsol single point, with a search for lower electronic states, in the DFT code, 9 runs (143 to 145 atoms): 12 to 17 s each on one H100.", "RPBE stresses of the perfect crystal, for its lattice, in the DFT code (1 atoms): 4 s on 16 vCPUs (AMD EPYC).", "RPBE single point, with a search for lower electronic states, in the DFT code, 9 runs (143 to 145 atoms): 13 to 18 s each on one H100.", "PBEsol single point, with a search for lower electronic states, in the DFT code (144 atoms): 58 s on 16 vCPUs (AMD EPYC).", "RPBE single point, with a search for lower electronic states, in the DFT code (144 atoms): 64 s on 16 vCPUs (AMD EPYC).", "r²SCAN single point, with a search for lower electronic states, in the DFT code, 5 runs (107 to 108 atoms): 103 to 130 s each on 8 vCPUs (AMD EPYC).", "PBEsol single point, with a search for lower electronic states, in the DFT code, 5 runs (107 to 108 atoms): 45 to 67 s each on 8 vCPUs (AMD EPYC).", "RPBE single point, with a search for lower electronic states, in the DFT code, 5 runs (107 to 108 atoms): 45 to 63 s each on 8 vCPUs (AMD EPYC)."]}